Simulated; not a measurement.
{"property": "cleavage with guests", "host": "GaN", "host_structure": "wurtzite", "plane": "(1 0 -1 0)", "guest": "B on Ga sites", "coverage": "1.51 per nm², which is 1 in 4 of the plane's own cells", "series": ["The cleavage of wurtzite GaN on (1 0 -1 0), with guests on Ga sites, 1 in 4 cells", "The cleavage of wurtzite GaN on (1 0 -1 0), with B on Ga sites"], "definition": "The guests lie in an ordered sheet at the cut. The work of separation is the energy to part the crystal at a cut, per unit area, and so is the sum of the two new faces' energies. The rigid one moves the two sides apart with no atom relaxed, and the traction is its slope with the opening. The relaxed work's change for each guest is the guest's energy on the new face less that in the crystal, which is the segregation energy in Rice and Wang's theory of embrittlement. A negative one weakens the crystal. The number of guests is fixed, as in a fast fracture, and every cell is neutral. The relaxed work takes them from their lowest form in the crystal to their lowest on a face, and the rigid one parts the crystal as it has relaxed around them. The rigid values are those of one cut. The cut one layer further along, or one that leaves the guests on the other half, can be weaker. Other defects of the same atoms in the crystal, such as an interstitial guest beside a vacancy, weren't searched, and may be lower. The z axis is the plane's normal, so a slab's upper face is (1 0 -1 0).", "method": "r²SCAN in VASP 6.6.1 (a patched build), on 64 sites that are 11.0 Å thick, in a cell of 8.22 × 8.22 Å at 78°, with about 12.5 Å of vacuum once they're apart. The learned potential PET-MAD ranked the plane's cuts, of which r²SCAN's lowest was taken, and searched the clean faces for a reconstruction in this cell. It then relaxed the guest from the faces' outermost Ga sites, and from each sort of Ga site in the crystal, in 58 relaxations. r²SCAN relaxed the lowest forms, and every value and structure here is DFT's. In the crystal the plane's lattice and the cell's lean were held, and its height relaxed on the coarser mesh, so the traction at no opening isn't quite zero. The guest was given no moment of its own in its relaxations. Proposed forms in which a layer peels off were left out, since in a metastable crystal they begin another phase. So were clean faces on which the search's heat or hard shakes had put an atom on another element's site, or sunk one metal below another, which takes diffusion. The slab's middle, with 16 of its atoms, was held as in the crystal. The rest was relaxed on 8 k-points, and the energy is on 15 k-points, with Gaussian smearing of 0.1 eV and, where its faces differ, a dipole correction. A relaxation had that only if the slab has a gap and its two vacuum levels differ by over 1 eV. The closed cell has the same points in the plane, and its cut was opened by lengthening its third vector, with fewer points along that as it opens. All values are from plane waves to 600 eV and the PAW datasets Ga_h, N_GW_new and B_GW. Stresses were corrected for the basis's Pulay stress. Moments, parallel on each face, were tried on the atoms that lose bonds, in the rigid cut and in any low slab with a gap under 0.6 eV. A magnetic state is given if it's over 4 meV lower, so where moments are just setting in, a traction can be too high by a few per cent of the peak. PBEsol and r²SCAN+rVV10 repeated the key energies, and the traction at r²SCAN's peak, as single points on its structures, strained to their own lattices, but for r²SCAN+rVV10, which is on r²SCAN's. HSE06 repeated the relaxed work on the unstrained structures and 4 k-points, with r²SCAN's change to the finer mesh added. The other functionals had the starting moments of r²SCAN's magnetic states, and tried no others. Bader's charges are from critic2. Neighbours are listed out to 2.38 Å, or to 1.22 times the nearest one's distance if that is more, and gaps are those on the k-mesh. There is no spin–orbit coupling, zero-point motion or temperature.", "known_errors": "Values of this sort haven't been checked against measurements. In a few tests, a finer k-mesh, a thicker slab or single points in a second code, our DFT code, moved a guest's change in the relaxed work by about 0.01 eV, or under 1% of its cell's work. A harder search of 9 random cases moved none by over 0.01 eV. Those forms are included, but a face, or a guest on a site, may have a lower one too. The changes in the rigid work and the traction depend far more on the guest's form, and on how it lies to the cut: with N in AlN, two equally low forms give the first as 0.0 and −1.0 eV. ", "change_in_the_relaxed_work_eV_per_guest": {"r2SCAN": -1.81, "PBEsol": -1.59, "r2SCAN+rVV10": -1.78, "HSE06": -1.81}, "agreement_on_that_change": "The methods agree on the sign. They span 0.22 eV, or 13% of their mean size.", "change_in_the_relaxed_work_percent": {"r2SCAN": -11.8, "PBEsol": -10.8, "r2SCAN+rVV10": -10.5, "HSE06": -12.2}, "change_in_the_rigid_work_eV_per_guest": {"r2SCAN": 0.2, "PBEsol": 0.33, "r2SCAN+rVV10": 0.22}, "change_in_the_peak_traction_percent": {"r2SCAN": 2.2, "PBEsol": 3.0, "r2SCAN+rVV10": 2.3}, "agreement_on_the_traction's_change": "The methods agree on the sign. They span 0.8 percentage points, or 32% of their mean size.", "relaxed_work_of_separation_J_per_m2": {"with_guests": {"r2SCAN": 3.27, "PBEsol": 3.16, "r2SCAN+rVV10": 3.69, "HSE06": 3.14}, "clean": {"r2SCAN": 3.71, "PBEsol": 3.55, "r2SCAN+rVV10": 4.13, "HSE06": 3.58}}, "peak_traction_GPa": {"with_guests": {"r2SCAN": 38.2, "PBEsol": 37.1, "r2SCAN+rVV10": 39.4}, "clean": {"r2SCAN": 37.4, "PBEsol": 36.0, "r2SCAN+rVV10": 38.6}}, "cut": {"bonds_broken_in_the_cell": "8 Ga–N of 1.95 Å", "outermost_atoms": "4 Ga + 4 N on both faces", "gap_between_its_atomic_planes_ang": 1.84}, "perfect_crystal_r2SCAN": {"space_group": "P6_3mc (186)", "conventional_cell_to_which_the_indices_refer": {"a_ang": 3.187, "c_ang": 5.192, "gamma": 120.0}, "gap_eV": 2.31, "atoms": [{"element": "Ga", "neighbours_ang": "4 N at 1.950", "bader_charge_e": 1.63}, {"element": "N", "neighbours_ang": "4 Ga at 1.950", "bader_charge_e": -1.63}]}, "guest_in_the_crystal_r2SCAN": {"distance_from_the_cut's_middle_ang": 0.9, "neighbours_ang": "1 N at 1.650, 2 N at 1.668, 1 N at 1.684", "bader_charge_e": 2.18, "expansion_along_the_normal_ang": -0.11, "gap_eV": 2.29, "starts_on_the_coarser_mesh": [{"start": "one of the search's", "ended": "as the one given"}, {"start": "a shake of the best", "energy_eV": 0.0}], "structure": {"cell_ang": [[6.375, -5.192, 0.0], [6.375, 5.192, 0.0], [0.0, 0.0, 10.936]], "atoms_ang": ["Ga 0.000 0.067 0.876", "N 0.000 -1.903 0.904", "Ga 1.584 -2.597 1.811", "N 1.572 -4.567 1.799", "Ga 1.595 -0.006 3.640", "N 1.601 -1.964 3.655", "Ga 3.208 -2.602 4.560", "N 3.184 -4.560 4.556", "Ga 3.192 -0.006 6.396", "N 3.222 -1.967 6.421", "Ga 4.834 -2.607 7.348", "N 4.786 -4.553 7.286", "Ga 4.822 -0.051 9.142", "N 5.008 -2.045 9.250", "N 6.375 -4.281 10.019", "Ga 3.191 -0.004 0.908", "N 3.184 -1.955 0.914", "Ga 4.803 -2.604 1.749", "N 4.775 -4.550 1.811", "Ga 4.786 -0.005 3.636", "N 4.798 -1.962 3.602", "Ga 6.375 -2.603 4.543", "N 6.375 -4.558 4.547", "Ga 6.375 -0.001 6.383", "N 6.375 -1.953 6.373", "Ga 7.915 -2.607 7.348", "N 7.963 -4.553 7.286", "Ga 7.928 -0.051 9.142", "N 7.742 -2.045 9.250", "Ga 9.507 -2.598 10.029", "N 9.584 -4.558 10.011", "Ga 6.375 -0.059 0.857", "N 6.375 -2.049 0.649", "Ga 7.947 -2.604 1.749", "N 7.974 -4.550 1.811", "Ga 7.964 -0.005 3.636", "N 7.951 -1.962 3.602", "Ga 9.542 -2.602 4.560", "N 9.565 -4.560 4.556", "Ga 9.558 -0.006 6.396", "N 9.528 -1.967 6.421", "Ga 11.147 -2.599 7.313", "N 11.159 -4.566 7.313", "Ga 11.176 0.066 9.135", "N 11.132 -1.909 9.137", "Ga 12.750 -2.579 10.025", "N 12.750 -4.511 10.017", "Ga 9.558 -0.004 0.908", "N 9.566 -1.955 0.914", "Ga 11.166 -2.597 1.811", "N 11.178 -4.567 1.799", "Ga 11.154 -0.006 3.640", "N 11.148 -1.964 3.655", "Ga 12.750 -2.602 4.562", "N 12.750 -4.554 4.553", "Ga 12.750 -0.011 6.379", "N 12.750 -1.967 6.398", "Ga 14.352 -2.599 7.313", "N 14.340 -4.566 7.313", "Ga 14.323 0.066 9.135", "N 14.368 -1.909 9.137", "Ga 15.992 -2.598 10.029", "N 15.915 -4.558 10.011", "B 6.375 -2.598 10.030"]}}, "guest_on_a_face_r2SCAN": {"face": "upper", "height_over_the_host's_outermost_atom_ang": -0.55, "neighbours_ang": "1 N at 1.410, 2 N at 1.577", "bader_charge_e": 2.18, "slab_gap_eV": 1.93, "ionisation_energy_of_the_highest_filled_level_which_may_be_a_surface_state_eV": {"upper_face": 5.86, "lower_face": 5.83}, "starts_on_the_coarser_mesh": [{"start": "one of the search's", "ended": "as the one given"}, {"start": "a shake of the best", "energy_eV": 0.0}], "structure": {"cell_ang": [[6.375, -5.192, 0.0], [6.375, 5.192, 0.0], [0.0, 0.0, 21.7]], "atoms_ang": ["Ga 0.000 -0.164 6.524", "N 0.000 -1.961 6.285", "Ga 1.594 -2.583 7.081", "N 1.594 -4.534 7.152", "Ga 1.593 -0.023 9.057", "N 1.594 -1.969 9.025", "Ga 3.187 -2.597 9.930", "N 3.187 -4.552 9.930", "Ga 3.187 -0.001 11.771", "N 3.187 -1.956 11.771", "Ga 4.802 -2.622 12.643", "N 4.775 -4.562 12.643", "Ga 4.829 -0.021 14.643", "N 5.020 -2.018 14.587", "N 6.375 -4.159 15.105", "Ga 3.187 -0.165 6.523", "N 3.187 -1.961 6.283", "Ga 4.781 -2.583 7.080", "N 4.781 -4.534 7.153", "Ga 4.780 -0.024 9.055", "N 4.781 -1.970 9.022", "Ga 6.375 -2.597 9.930", "N 6.375 -4.552 9.930", "Ga 6.375 -0.001 11.771", "N 6.375 -1.956 11.771", "Ga 7.947 -2.622 12.643", "N 7.975 -4.562 12.643", "Ga 7.921 -0.021 14.643", "N 7.730 -2.018 14.587", "Ga 9.473 -2.738 15.172", "N 9.575 -4.547 15.373", "Ga 6.375 -0.165 6.522", "N 6.375 -1.961 6.283", "Ga 7.969 -2.583 7.080", "N 7.969 -4.534 7.153", "Ga 7.969 -0.024 9.055", "N 7.969 -1.970 9.022", "Ga 9.562 -2.597 9.930", "N 9.562 -4.552 9.930", "Ga 9.562 -0.001 11.771", "N 9.562 -1.956 11.771", "Ga 11.152 -2.619 12.662", "N 11.159 -4.573 12.694", "Ga 11.164 0.093 14.577", "N 11.124 -1.881 14.576", "Ga 12.750 -2.722 15.172", "N 12.750 -4.503 15.440", "Ga 9.562 -0.165 6.523", "N 9.563 -1.961 6.283", "Ga 11.156 -2.583 7.081", "N 11.156 -4.534 7.152", "Ga 11.156 -0.023 9.057", "N 11.156 -1.969 9.025", "Ga 12.750 -2.597 9.930", "N 12.750 -4.552 9.930", "Ga 12.750 -0.001 11.771", "N 12.750 -1.956 11.771", "Ga 14.347 -2.619 12.662", "N 14.340 -4.573 12.694", "Ga 14.335 0.093 14.577", "N 14.376 -1.881 14.576", "Ga 16.026 -2.738 15.172", "N 15.924 -4.547 15.373", "B 6.375 -2.766 14.886"]}}, "clean_slab_r2SCAN": {"slab_gap_eV": 1.92, "ionisation_energy_of_the_highest_filled_level_which_may_be_a_surface_state_eV": 5.81, "largest_move_from_the_crystal's_sites_ang": 0.32}, "rigid_opening_with_guests_r2SCAN": {"columns": ["opening_ang", "energy_J_per_m2", "traction_GPa", "gap_eV"], "rows": ["0 | 0.0 | 0.16 | 2.29", "0.25 | 0.501 | 33.3 | 2.14", "0.45 | 1.229 | 38.2 | 1.97", "0.65 | 1.971 | 35.8 | 1.76", "0.9 | 2.783 | 28.8 | 1.49", "1.4 | 3.855 | 15.0 | 1.06", "2.2 | 4.536 | 4.38 | 0.76", "apart | 4.827 | – | 0.76"]}, "rigid_opening_clean_r2SCAN": {"columns": ["opening_ang", "energy_J_per_m2", "traction_GPa", "gap_eV"], "rows": ["0 | 0.0 | 0.19 | 2.31", "0.25 | 0.491 | 32.5 | 2.12", "0.45 | 1.204 | 37.4 | 1.92", "0.65 | 1.931 | 35.0 | 1.71", "0.9 | 2.73 | 28.5 | 1.45", "1.4 | 3.792 | 15.0 | 1.02", "2.2 | 4.479 | 4.8 | 0.72", "apart | 4.778 | – | 0.74"]}, "run_times": ["r²SCAN relaxation of the crystal, in VASP (4 atoms): 266 s on 16 vCPUs (AMD EPYC).", "a search of cuts and their faces on the learned potential PET-MAD (16 atoms): 116 s on 16 vCPUs (AMD EPYC).", "r²SCAN relaxation of a slab, in VASP (16 atoms): 957 s on 16 vCPUs (AMD EPYC).", "r²SCAN relaxation of a slab, from a shake, in VASP (16 atoms): 682 s on 16 vCPUs (AMD EPYC).", "a search of faces in a wider cell on the learned potential PET-MAD (64 atoms): 796 s on 16 vCPUs (AMD EPYC).", "r²SCAN relaxation of a slab, in VASP, 2 runs (64 atoms): 1,325 to 5,717 s each on 32 vCPUs (AMD EPYC).", "r²SCAN relaxation of a slab, from a shake, in VASP, 2 runs (64 atoms): 4,190 to 5,684 s each on 32 vCPUs (AMD EPYC).", "a search of a guest's sites on the learned potential PET-MAD (64 atoms): 299 s on 16 vCPUs (AMD EPYC).", "r²SCAN single point of the closed cell, in VASP, 5 runs (64 atoms): 371 to 1,689 s each on 32 vCPUs (AMD EPYC, Intel Xeon).", "r²SCAN single point of a slab, in VASP, 6 runs (64 atoms): 909 to 6,724 s each on 32 vCPUs (AMD EPYC, Intel Xeon).", "r²SCAN single point of a partly opened cut, in VASP, 12 runs (64 atoms): 931 to 3,247 s each on 32 vCPUs (AMD EPYC, Intel Xeon).", "PBEsol relaxation of the crystal, in VASP (4 atoms): 34 s on 16 vCPUs (AMD EPYC).", "PBEsol single point of the closed cell, in VASP, 2 runs (64 atoms): 658 to 904 s each on 32 vCPUs (AMD EPYC).", "PBEsol single point of a slab, in VASP, 4 runs (64 atoms): 842 to 1,414 s each on 32 vCPUs (AMD EPYC, Intel Xeon).", "PBEsol single point of a partly opened cut, in VASP, 2 runs (64 atoms): 561 to 614 s each on 32 vCPUs (AMD EPYC, Intel Xeon).", "r²SCAN+rVV10 single point of the closed cell, in VASP, 2 runs (64 atoms): 1,183 to 4,454 s each on 32 vCPUs (AMD EPYC).", "r²SCAN+rVV10 single point of a slab, in VASP, 4 runs (64 atoms): 1,398 to 4,138 s each on 32 vCPUs (AMD EPYC).", "r²SCAN+rVV10 single point of a partly opened cut, in VASP, 2 runs (64 atoms): 1,674 to 3,012 s each on 32 vCPUs (Intel Xeon).", "HSE06 single point of the closed cell, in VASP, 2 runs (64 atoms): 3,722 to 5,081 s each on 32 vCPUs (AMD EPYC).", "HSE06 single point of a slab, in VASP, 2 runs (64 atoms): 6,503 to 10,898 s each on 32 vCPUs (AMD EPYC).", "r²SCAN relaxation of the crystal with its guest, in VASP (64 atoms): 3,382 s on 32 vCPUs (AMD EPYC).", "r²SCAN relaxation of the crystal with its guest, from a shake, in VASP (64 atoms): 5,588 s on 32 vCPUs (AMD EPYC)."]}